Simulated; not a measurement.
{"formula": "Y7P3", "space_group": "P6_3mc", "property": "plasma frequency and Fermi velocity", "method": {"name": "r²SCAN+rVV10", "program": "The DFT code and BoltzTraP2 26.3.1", "known_error": "In our tests on 28 metals, its plasma frequencies missed the measured ones by 13% in the median and were mostly too high, most of all in the magnets Fe and FeSn, at 1.7 and 2.6 times the measured."}, "notes": ["BoltzTraP2 interpolated the bands from 264 irreducible k-points. The sums over the Fermi surface are at 300 K, without spin–orbit coupling. The plasma frequency is Drude's, unscreened. All electrons are taken to have one mean free path λ, which isn't calculated. Correlations that make electrons heavier are left out.", "These are the figures of the magnetic order that is given, and can change much with that order."], "caution": "The crystal's structure or ground state is in some doubt; see the notes after the results.", "structure": {"cell": {"a": 9.574, "c": 6.34}, "sites": [["Y", "2b", "1/3", "2/3", 0], ["Y", "6c", 0.1215, 0.8785, 0.1531], ["Y", "6c", 0.4613, 0.5387, 0.4497], ["P", "6c", 0.1922, 0.8078, 0.7456]], "relaxed_in": "r²SCAN+rVV10", "starting_structure": "a guess, made by putting other elements into another crystal's structure, and relaxing or resizing it with learned potentials"}, "values": {"plasma_frequency_eV": 1.47, "rms_fermi_velocity_1e5_m_per_s": 1.75, "resistivity_times_mean_free_path_1e-16_ohm_m2": 43.4, "lowest_plasma_frequency_eV": 1.15, "highest_plasma_frequency_eV": 1.95, "resistivity_times_mean_free_path_along_best_axis_1e-16_ohm_m2": 25.6, "resistivity_times_mean_free_path_along_worst_axis_1e-16_ohm_m2": 66.6, "spin_polarisation_of_current_percent": -12}, "ground_state": {"method": "r²SCAN+rVV10", "program": "dft", "energy_above_hull_meV_per_atom": 79, "magnetic_order": "ferromagnetic", "kind_of_order_is_decided_in_this_method": false}, "notes_on_the_results": {"notes": ["The plasma frequency is 1.15 eV in the ab plane and 1.95 along c, with a root mean square of 1.47.", "The resistivity times λ is 66.6 × 10⁻¹⁶ Ω m² in the ab plane and 25.6 along c, with a harmonic mean of 43.4.", "The mean plasma frequency is 0.97 eV for the majority spin and 1.10 eV for the minority spin, which add in squares. In these sums the two spins have 0.24 and 0.44 states per eV and atom, with root-mean-square velocities of 1.96 and 1.63 × 10⁵ m/s. With one relaxation time, the current's spin polarisation is 12%, in favour of the minority spin.", "The remaining notes are on the crystal's structure and ground state.", "The magnetic order is undecided, since a rougher run with opposed spins, which are slight within the atomic spheres, ended near or below parallel spins and wasn't followed up. DFT often gives a metal weak moments that the real one lacks, so this one's may not be real."]}, "run_times": {"this_property": ["r²SCAN+rVV10 single point with band energies, 7 runs (20 atoms, 216 k-points, spin-polarised): from 66 s (bands at 25 k-points) to 2.6 min (bands at 320 k-points) on 16 vCPUs (AMD EPYC), summing to 14 min.", "BoltzTraP2, band interpolation and Boltzmann transport, 4 runs (20 atoms, 22 bands): from 5 s (25 irreducible k-points) to 8 s (264 irreducible k-points) on 4 vCPUs (AMD EPYC), summing to 24 s.", "Together these used 3.7 vCPU-hours."]}}